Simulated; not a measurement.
{"film": "amorphous Ga–Zn oxide (Ga:Zn = 5:1)", "defect": "one added O", "series": "Added O atoms in amorphous Ga–Zn oxide (Ga:Zn = 5:1), from site to site", "method": "Plane-wave PAW DFT in our DFT code, at the one k-point (¼, ¼, ¼) and at the film's own fixed lattice. r²SCAN found the structures, with the middle of a smooth cutoff at 330 eV in the searches and then at 540 eV. HSE06, DD-PBE0 and HISS are single points at those structures, at 510 eV. DD-PBE0 has 1/ε∞ = 0.309 of exact exchange, by the film's calculated ε∞, and HISS is a double range-separated hybrid. An even number of electrons was relaxed without spin, and then tested for a lower magnetic state in r²SCAN, but in the hybrids only at a peroxide's saddles with a narrow gap. \"HSE06, relaxed\" is no single point, but has each structure converged again in HSE06. At each charge DFT relaxed starting structures about the site. Where a first round of those gave a form of the wanted sort, with an even number of electrons, a learned potential proposed more. The lowest form of that sort was taken, which needn't be the lowest in the cell. Where hops were searched, it then settled, step by step, into any lower minimum that it reaches with its charge kept, either over less than 0.2 eV or, if that minimum is no hop away, by a way no higher than its lowest hop. The film wasn't annealed about it. At −2 the added O is an oxide ion like the rest, and is taken to be the one that is left over when all O are matched to the perfect film's sites by the least movement. At 0 two O are bonded, as a peroxide. The first starts lay within about 3.5 Å of the chosen O, and were followed wherever they relaxed to. The charge −1, which has one hole within 4.2 Å of the added O, was searched from their forms. A single hole counts as trapped if two atoms have at least 0.45 of its spin in r²SCAN, by Hirshfeld's moments. r²SCAN tends to spread a hole, and to distort the film too little about it. It may find none where a hybrid would, and the hybrids' single points may bind one too weakly. That, or a missed form, would make the correlation energy U too low. So a hole was also relaxed in HSE06 directly, with the metals pushed back from one O near the defect, and the spin set there. It began from r²SCAN's lowest minimum, or from the form with no hole, and r²SCAN's starts may include its result. In \"HSE06, relaxed\", levels and comparisons between sites take the lower of the two forms, unless that hole went over 4.2 Å away. Where it's over 0.1 eV the lower, those comparisons leave out the other methods' values that involve this charge, as a film's means always do. They leave out those values in every method where HSE06's hole didn't stay at the defect, and r²SCAN's lies over 0.2 eV above one that spread or went elsewhere. A hop moves the defect by over 1.5 Å, or changes which anions are bonded to each other. It keeps its charge all the way, and in r²SCAN has a barrier back of at least 0.15 eV. Ways on which the charge leaves for a band weren't aimed at, and don't count. An oxide ion often moves by pushing on the next, so any O within 3 Å of it may make that move. But where the spare's own place moves no more than 1.5 Å, it's called a rearrangement, and isn't ranked among the ion's hops. A peroxide's paths were searched without spin, so a lower one on which its two holes part would be missed. A hop's barrier is r²SCAN's highest saddle over the start, with no zero-point energy or correction for images. Where it has several, those within 0.1 eV of that one were tested too, and some lower ones, as where its prefactor is large. So was every saddle at which a peroxide's bond is over 1.6 Å long, or shared with a third O, as the hybrids raise those. Its rate adds the waiting time over any of them that lengthens the wait by a quarter or more in some method. An untested one may still be the slowest. A rate is along that one way, and counts no time in any minimum but the start. A hop's end may fall further. A single hop may be undone, so these aren't the activation energies of diffusion. Climbing-image nudged elastic bands (NEBs) ran towards the likeliest neighbouring minima. A saddle was sought at each hump, and any that converged was relaxed down both sides, until saddles, or NEBs with no hump, joined the two ends, or a few rounds had run. The lowest hops found are given, with each sort of end in turn. Rates are from harmonic transition-state theory with quantum modes and no thermal expansion, times Skodje and Truhlar's tunnelling factor for a parabolic barrier. A prefactor is one saddle's rate divided by exp(−barrier/kT), so it includes the zero-point energy, which the barrier leaves out. Every method's rate has r²SCAN's prefactor, in which any other mode within 15 cm⁻¹ of zero counts as 15. The modes are the whole cell's, at the lower cutoff. Structures and charges are r²SCAN's. A way that was still unjoined after a few rounds of NEBs was dropped, unless those put it under every joined hop, in which case more were run. In, Ga and Zn count as bonded to O, F or N within 2.65, 2.35 and 2.5 Å, and to Cl within 0.35 more. Two anions are bonded within 2.1 Å, or 2.3 with Cl. A metal's count of O leaves out an added O₂. Its bond to O is broken or made if it passes that length by 0.15 Å on both sides.", "film's_making": "The film is modelled by 8 cubic, periodic and stoichiometric cells of 174 atoms, with no surface and no hydrogen of their own. A learned potential cooled each from a melt, at 10 K/ps from 1,900 to 700 K, at no pressure. r²SCAN relaxed the cells to zero pressure, though a cube keeps a shear stress of about 1 GPa, and aged them: it put a vacancy (neutral, and +2) or a proton at each O, or a hydride beside each metal atom, relaxed, undid that and relaxed again, and kept any form that was over 0.04 eV lower with no O–O or metal–metal bond. A wider search can still find lower ones. A sputtered or ALD film isn't made so, and its structure may differ.", "known_errors": "At 14 sites of seven such defects in two compositions, r²SCAN's search was repeated with about twice the starts and paths. Two, of F and Cl in an O's place, found lower starts and hadn't ended. Of the others' 14 lowest barriers, eight stayed within 0.05 eV, and six fell, by 3 to 23%, so a lower hop is often missed. Converged again in cells four times as large, in r²SCAN at the lower cutoff, 13 barriers moved by 0.06 eV (root mean square; 4% of their mean), and one of them by about 20%. Another, which moves 26 atoms, didn't converge there. At the same structures, 94 r²SCAN barriers, none of them O₂'s, differed in VASP by 0.05 eV (root mean square; 4% of their mean), and the oxide ion's by 9%. Against the RPA at the same structures, 131 barriers of F, Cl, N₂ and the oxide ion differed by 8% in r²SCAN, 4% in HSE06, 5% in DD-PBE0 and 14% in HISS (root mean squares, over their mean of 1.3 eV). But 31 of a peroxide were on average 5% under the RPA's in r²SCAN, and 28% over it in HSE06, 33% in DD-PBE0 and 55% in HISS. These defects' prefactors weren't tested, and nor was the harmonic approximation.", "lab_check": "We know of no measured barrier or rate that is surely this defect's, so these values are unchecked.", "cell": {"atoms": "Ga60 Zn12 O102", "side_Å": 12.86, "film's_density_g/cm³": 5.2}, "site": "cell 7, site 93, an O that was chosen at random, apart from its cell's others", "charges": [{"charge": "−2", "start": {"it_is": "an oxide ion", "its_anions": [{"atom": "O", "its_metals_(and_how_many_O_each_has)": "Ga at 1.86 Å (5 O), Ga at 1.88 Å (5 O), Ga at 1.93 Å (5 O)", "Bader_charge_e": -1.34}]}, "other_charges'_lowest_forms,_with_electrons_at_the_conduction_edge": {"0": {"away_Å": 5.3, "over_this_start,_with_that_move_but_no_barrier_eV": {"r²SCAN": 2.79, "HSE06": 3.21, "DD-PBE0": 4.31, "HISS": 4.06, "HSE06, relaxed": 3.27}}, "−1": {"away_Å": 0.2, "over_this_start,_with_that_move_but_no_barrier_eV": {"r²SCAN": 1.45, "HSE06": 1.88, "DD-PBE0": 2.46, "HISS": 2.43, "HSE06, relaxed": 1.9}}}, "search": "22 relaxations at neighbouring places, 13 NEBs and 15 saddles, some of which may be the same", "hops": [{"hop": "the spare oxide ion moves on", "the_spare's_place_moves,_whichever_O_takes_it,_by_Å": 3.3, "saddles_on_the_way": 1, "film's_change": {"furthest_move": "O by 1.68 Å", "move_over_0.5_Å": "7 O, 1 Zn and 3 Ga", "bonds_broken": "6 Ga–O and 1 Zn–O", "bonds_made": "5 Ga–O and 1 Zn–O"}, "saddle": {"its_unstable_mode_moves_most": "O", "moving_O's_metals": "Ga at 1.82 Å (5 O), Zn at 1.83 Å (3 O), Ga at 1.95 Å (5 O)", "atoms_within_3.5_Å_of_the_moving_O_xyz": "O 0.00 0.00 0.00; Ga 0.40 -1.55 0.87; Zn 0.74 0.35 -1.63; Ga -1.25 0.80 1.27; O -0.73 -0.73 2.27; O -0.90 2.46 0.04; O 2.23 -1.34 0.89; O -2.77 0.05 0.35; O -0.47 -0.72 -2.73; Ga -0.81 -2.28 -1.77; O -1.76 -2.46 -0.17; O 0.66 -2.92 -0.93; O 1.54 1.92 -2.23", "imaginary_wavenumber_cm⁻¹": 62}, "end": {"it_is": "an oxide ion", "its_anions": [{"atom": "O", "its_metals_(and_how_many_O_each_has)": "Ga at 1.81 Å (4 O), Ga at 1.86 Å (5 O), Ga at 2.30 Å (5 O)", "Bader_charge_e": -1.3}]}, "end_over_the_start_eV": {"r²SCAN": 0.59, "HSE06": 0.63, "DD-PBE0": 0.7, "HISS": 0.87, "HSE06, relaxed": 0.64}, "barrier_eV": {"r²SCAN": 1.12, "HSE06": 1.13, "DD-PBE0": 1.17, "HISS": 1.24, "HSE06, relaxed": 1.15}, "barrier's_range_across_methods": {"eV": 0.13, "percent_of_their_mean": 11}, "zero-point_change_eV": -0.04, "rates": {"100 °C": {"prefactor_THz": 290.0, "log10_of_the_rate_per_second": {"r²SCAN": -0.6, "HSE06": -0.8, "DD-PBE0": -1.3, "HISS": -2.3, "HSE06, relaxed": -1.1}, "range_in_decades": 1.7}, "250 °C": {"prefactor_THz": 270.0, "log10_of_the_rate_per_second": {"r²SCAN": 3.7, "HSE06": 3.5, "DD-PBE0": 3.2, "HISS": 2.5, "HSE06, relaxed": 3.3}, "range_in_decades": 1.2}, "400 °C": {"prefactor_THz": 270.0, "log10_of_the_rate_per_second": {"r²SCAN": 6.1, "HSE06": 6.0, "DD-PBE0": 5.7, "HISS": 5.1, "HSE06, relaxed": 5.8}, "range_in_decades": 0.9}}}, {"hop": "the spare oxide ion moves on", "the_spare's_place_moves,_whichever_O_takes_it,_by_Å": 3.78, "saddles_on_the_way": 3, "film's_change": {"furthest_move": "O by 2.73 Å", "move_over_0.5_Å": "4 O and 2 Ga", "bonds_broken": "4 Ga–O and 1 Zn–O", "bonds_made": "5 Ga–O and 2 Zn–O"}, "saddle": {"its_unstable_mode_moves_most": "O", "moving_O's_metals": "Ga at 1.84 Å (4 O), Ga at 1.85 Å (5 O), Ga at 2.19 Å (5 O)", "atoms_within_3.5_Å_of_the_moving_O_xyz": "O 0.00 0.00 0.00; Ga 1.31 -1.08 -0.71; Ga 0.33 1.71 0.62; Ga -2.18 0.19 0.01; O -1.52 1.70 0.89; O 2.05 0.93 1.35; O 0.68 -0.93 -2.42; O 0.74 -2.62 0.04; O -2.17 -0.48 -1.76; O -2.39 -1.35 1.05; Zn -1.04 -2.66 0.86; Zn 1.36 -0.34 2.69; O 0.42 3.00 -0.82; Ga -1.04 -1.70 -2.73; O -0.35 -0.95 3.33", "imaginary_wavenumber_cm⁻¹": 34}, "end": {"it_is": "an oxide ion", "its_anions": [{"atom": "O", "its_metals_(and_how_many_O_each_has)": "Ga at 1.88 Å (5 O), Ga at 1.94 Å (5 O), Ga at 2.00 Å (5 O), Ga at 2.04 Å (5 O)", "Bader_charge_e": -1.35}]}, "end_over_the_start_eV": {"r²SCAN": 0.95, "HSE06": 0.88, "DD-PBE0": 0.84, "HISS": 0.81, "HSE06, relaxed": 0.89}, "barrier_eV": {"r²SCAN": 1.26, "HSE06": 1.23, "DD-PBE0": 1.22, "HISS": 1.21}, "barrier's_range_across_methods": {"eV": 0.05, "percent_of_their_mean": 4}, "zero-point_change_eV": -0.01, "other_saddles_that_slow_it": [{"over_r²SCAN's_highest_eV": {"r²SCAN": -0.06, "HSE06": -0.08, "DD-PBE0": -0.08, "HISS": -0.05}, "imaginary_wavenumber_cm⁻¹": 80, "zero-point_change_eV": 0.0, "prefactor_THz": {"100 °C": 10.0, "250 °C": 11.0, "400 °C": 12.0}}, {"over_r²SCAN's_highest_eV": {"r²SCAN": -0.18, "HSE06": -0.08, "DD-PBE0": -0.01, "HISS": 0.1}, "imaginary_wavenumber_cm⁻¹": 87, "zero-point_change_eV": -0.06, "prefactor_THz": {"100 °C": 69.0, "250 °C": 56.0, "400 °C": 51.0}}], "rates": {"100 °C": {"prefactor_THz": 46.0, "log10_of_the_rate_per_second": {"r²SCAN": -3.6, "HSE06": -3.2, "DD-PBE0": -3.1, "HISS": -3.9}, "range_in_decades": 0.7}, "250 °C": {"prefactor_THz": 51.0, "log10_of_the_rate_per_second": {"r²SCAN": 1.2, "HSE06": 1.5, "DD-PBE0": 1.5, "HISS": 1.1}, "range_in_decades": 0.5}, "400 °C": {"prefactor_THz": 54.0, "log10_of_the_rate_per_second": {"r²SCAN": 3.9, "HSE06": 4.1, "DD-PBE0": 4.1, "HISS": 3.8}, "range_in_decades": 0.3}}, "notes": ["At the saddle, a run in relaxed HSE06 failed.", "Its rates count the other saddles given too, while the barrier and the prefactor beside them are those of r²SCAN's highest alone. A height over it is from single points at both saddles, as the search left them, with spin tested only at a narrow gap."]}], "barriers_of_the_other_hops_that_were_found,_in_r²SCAN_at_the_lower_cutoff_eV": [1.37, 1.67]}, {"charge": "0", "start": {"it_is": "a peroxide ion", "bonds": ["O–O at 1.465 Å"], "its_anions": [{"atom": "O", "its_metals_(and_how_many_O_each_has)": "Zn at 2.05 Å (5 O), Ga at 2.11 Å (6 O), Ga at 2.34 Å (5 O)", "Bader_charge_e": -0.73}, {"atom": "O", "its_metals_(and_how_many_O_each_has)": "Ga at 1.83 Å (4 O)", "Bader_charge_e": -0.69}]}, "other_charges'_lowest_forms,_with_electrons_at_the_conduction_edge": {"−1": {"away_Å": 5.3, "over_this_start,_with_that_move_but_no_barrier_eV": {"r²SCAN": -1.34, "HSE06": -1.33, "DD-PBE0": -1.85, "HISS": -1.63, "HSE06, relaxed": -1.37}}, "−2": {"away_Å": 5.3, "over_this_start,_with_that_move_but_no_barrier_eV": {"r²SCAN": -2.79, "HSE06": -3.21, "DD-PBE0": -4.31, "HISS": -4.06, "HSE06, relaxed": -3.27}}}, "search": "36 relaxations at neighbouring places, 22 NEBs and 31 saddles, some of which may be the same", "hops": [{"hop": "the O–O bond passes to another pair of O", "saddles_on_the_way": 1, "film's_change": {"furthest_move": "O by 2.07 Å", "move_over_0.5_Å": "3 O", "bonds_broken": "2 Ga–O", "bonds_made": "3 Ga–O"}, "saddle": {"its_unstable_mode_moves_most": "O", "bonds": ["O–O at 1.769 Å"], "its_anions": [{"atom": "O", "its_metals_(and_how_many_O_each_has)": "Ga at 1.99 Å (5 O), Ga at 2.00 Å (5 O), Ga at 2.07 Å (5 O)", "Bader_charge_e": -0.91}, {"atom": "O", "its_metals_(and_how_many_O_each_has)": "Ga at 1.98 Å (5 O), Ga at 2.13 Å (5 O), Ga at 2.28 Å (5 O), Ga at 2.32 Å (5 O)", "Bader_charge_e": -0.77}], "moving_O's_metals": "Ga at 1.98 Å (5 O), Ga at 2.13 Å (5 O), Ga at 2.28 Å (5 O), Ga at 2.32 Å (5 O)", "atoms_within_3.5_Å_of_the_moving_O_xyz": "O 0.00 0.00 0.00; O -1.03 -1.03 1.01; Ga 0.96 -0.80 1.53; Ga -1.15 -1.54 -0.92; O 1.33 1.49 -0.83; Ga 0.75 0.32 -2.13; Ga -1.64 0.81 1.43; O -0.97 -0.43 -2.41; O 0.75 0.74 2.43; O -0.84 2.44 1.05; O 2.62 -0.80 0.63; Ga 0.99 2.46 1.44; O -0.04 -3.00 -0.65; O 1.81 -1.21 -2.24; O -3.25 0.70 0.65", "imaginary_wavenumber_cm⁻¹": 213}, "end": {"it_is": "a peroxide ion", "bonds": ["O–O at 1.524 Å"], "its_anions": [{"atom": "O", "its_metals_(and_how_many_O_each_has)": "Ga at 1.93 Å (4 O), Ga at 2.26 Å (5 O)", "Bader_charge_e": -0.68}, {"atom": "O", "its_metals_(and_how_many_O_each_has)": "Ga at 1.90 Å (4 O), Ga at 1.91 Å (5 O)", "Bader_charge_e": -0.8}]}, "end_over_the_start_eV": {"r²SCAN": 1.16, "HSE06": 1.17, "DD-PBE0": 1.16, "HISS": 1.15, "HSE06, relaxed": 1.16}, "barrier_eV": {"r²SCAN": 1.5, "HSE06": 1.86, "DD-PBE0": 1.98, "HISS": 2.19, "HSE06, relaxed": 1.85}, "barrier's_range_across_methods": {"eV": 0.69, "percent_of_their_mean": 37}, "zero-point_change_eV": -0.06, "rates": {"100 °C": {"prefactor_THz": 290.0, "log10_of_the_rate_per_second": {"r²SCAN": -5.8, "HSE06": -10.7, "DD-PBE0": -12.3, "HISS": -15.2, "HSE06, relaxed": -10.6}, "range_in_decades": 9.3}, "250 °C": {"prefactor_THz": 230.0, "log10_of_the_rate_per_second": {"r²SCAN": -0.1, "HSE06": -3.6, "DD-PBE0": -4.7, "HISS": -6.8, "HSE06, relaxed": -3.5}, "range_in_decades": 6.7}, "400 °C": {"prefactor_THz": 210.0, "log10_of_the_rate_per_second": {"r²SCAN": 3.1, "HSE06": 0.4, "DD-PBE0": -0.5, "HISS": -2.1, "HSE06, relaxed": 0.5}, "range_in_decades": 5.2}}}], "barriers_of_the_other_hops_that_were_found,_in_r²SCAN_at_the_lower_cutoff_eV": [1.73, 1.91, 1.95, 2.0, 2.05], "notes": ["In r²SCAN, HSE06, DD-PBE0, HISS and relaxed HSE06, another charge's lowest form lies under the top of every hop that was found, so it may sooner change its charge in a film that has free electrons. Doing so in place may take more."]}], "note_on_the_runs": "A run of rough relaxations has up to four, with the time of all and the steps of the longest.", "run_times": ["rough r²SCAN relaxations of a search, in our DFT code, 15 runs (175 atoms): 405 to 3,005 s each on 4 vCPUs (AMD EPYC, AMD EPYC 9755, Intel Xeon).", "rough r²SCAN bands, with their saddles and descents, in our DFT code, 35 runs (175 atoms): 487 to 3,016 s each on 4 vCPUs (AMD EPYC, AMD EPYC 9755, Intel Xeon).", "r²SCAN saddle search and single point, in our DFT code, 3 runs (175 atoms): 676 to 1,158 s each on 8 vCPUs (Intel Xeon).", "single points in HSE06, DD-PBE0, HISS, with the search for lower states, in our DFT code, 6 runs (175 atoms): 37 to 40 s each on one H100.", "HSE06 saddle search and single point, in our DFT code, 2 runs (175 atoms): 27 to 39 s each on one H100.", "r²SCAN relaxation and single point, in our DFT code, 3 runs (175 atoms): 549 to 1,125 s each on 8 vCPUs (Intel Xeon).", "HSE06 relaxation and single point, in our DFT code, 3 runs (175 atoms): 20 to 22 s each on one H100.", "the whole cell's rough r²SCAN force constants, by finite differences, in our DFT code, 7 runs (175 atoms): 170 to 241 s each on one H100.", "single points in r²SCAN, HSE06, DD-PBE0, HISS, with the search for lower states, in our DFT code, 3 runs (175 atoms): 41 to 45 s each on one H100."]}